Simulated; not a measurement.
{"series": "Ru at the grain boundaries of W (bcc)", "what_changes": "the boundary", "about": "These values are gathered from the members' own records, and the series may have further members that aren't given here. A pair of members is compared in the methods that have both. The methods disagree on it if two put it in opposite orders, each by more than any stated margin, and it's otherwise too close to tell if one is within that margin. Signs are counted likewise. A percentage is null where the mean size is within the margin. Agreement between methods doesn't show that they're right.", "quantities": [{"quantity": "segregation energy, in eV: the guest's lowest form at the boundary less its lowest in the bulk, so negative where it's bound", "methods_and_checks": ["r²SCAN relaxations, from a learned potential's search, with the other methods as single points on those structures, scaled to their own lattices. They're at 0 K, with one guest in a small periodic cell. In our tests on 14 cases in metals, twice the area moved the lowest segregation energy by 0.04 eV on average (6% of the mean size, and at most 0.20 eV), and the change in the work of separation by 0.05 eV on average (5% of the mean size, and at most 0.39 eV). Harder searches on other potentials found a form over 0.05 eV lower, in the bulk or at the boundary, in none of 40 random cases, and on the faces in 1 of 40. This sort missed its lab check, of segregation energies in metals. Differences between guests' enthalpies in one metal were off by 0.43 eV, or 139% of their measured size. The median of three of our higher-energy boundaries stood for a polycrystal. Ours is the lowest site's energy at 0 K, while a measurement is made hot, and averages over many sites."], "members": [{"member": "Σ3 (112)[1-10] symmetric tilt boundary", "r²SCAN": -0.63, "PBEsol": -0.59, "RPBE": -0.58}, {"member": "Σ5 (310)[001] symmetric tilt boundary", "r²SCAN": -1.04, "PBEsol": -0.99, "RPBE": -0.96}, {"member": "Σ3 (111)[1-10] symmetric tilt boundary", "r²SCAN": -1.54, "PBEsol": -1.47, "RPBE": -1.4}, {"member": "Σ9 (114)[1-10] symmetric tilt boundary", "r²SCAN": -1.51, "PBEsol": -1.42, "RPBE": -1.37}, {"member": "Σ5 (210)[001] symmetric tilt boundary", "r²SCAN": -1.47, "PBEsol": -1.4, "RPBE": -1.38}], "agreement": {"margin": 0.05, "all methods": {"on_each_member's_sign": {"agree": 5, "disagree": 0}, "on_each_pair's_order": {"agree": 7, "disagree": 0, "too_close_to_tell": 3}}, "PBEsol against r²SCAN": {"on_each_member's_sign": {"agree": 5, "disagree": 0}, "on_each_pair's_order": {"agree": 8, "disagree": 0, "too_close_to_tell": 2}, "mean_difference": 0.064, "mean_absolute_difference_as_percent_of_the_mean_size": 5.2, "mean_absolute_difference_in_changes_between_members_as_percent_of_their_mean_size": 5.2}, "RPBE against r²SCAN": {"on_each_member's_sign": {"agree": 5, "disagree": 0}, "on_each_pair's_order": {"agree": 7, "disagree": 0, "too_close_to_tell": 3}, "mean_difference": 0.1, "mean_absolute_difference_as_percent_of_the_mean_size": 8.1, "mean_absolute_difference_in_changes_between_members_as_percent_of_their_mean_size": 10.5}}}, {"quantity": "change in the ideal work of separation, in eV for each guest, when the boundary is parted into two free faces, with the guest in its lowest form on or just under either face", "methods_and_checks": ["r²SCAN relaxations, from a learned potential's search, with the other methods as single points on those structures, scaled to their own lattices. They're at 0 K, with one guest in a small periodic cell. In our tests on 14 cases in metals, twice the area moved the lowest segregation energy by 0.04 eV on average (6% of the mean size, and at most 0.20 eV), and the change in the work of separation by 0.05 eV on average (5% of the mean size, and at most 0.39 eV). Harder searches on other potentials found a form over 0.05 eV lower, in the bulk or at the boundary, in none of 40 random cases, and on the faces in 1 of 40. This sort passed its lab check, of the sign of a guest's effect on cohesion in metals. Most of those measurements are loose, and the size of the change is unchecked."], "members": [{"member": "Σ3 (112)[1-10] symmetric tilt boundary", "r²SCAN": -0.75, "PBEsol": -0.65, "RPBE": -0.72}, {"member": "Σ5 (310)[001] symmetric tilt boundary", "r²SCAN": -0.7, "PBEsol": -0.56, "RPBE": -0.71}, {"member": "Σ3 (111)[1-10] symmetric tilt boundary", "r²SCAN": -0.1, "PBEsol": 0.0, "RPBE": -0.14}, {"member": "Σ9 (114)[1-10] symmetric tilt boundary", "r²SCAN": -0.22, "PBEsol": -0.17, "RPBE": -0.28}, {"member": "Σ5 (210)[001] symmetric tilt boundary", "r²SCAN": -0.36, "PBEsol": -0.23, "RPBE": -0.38}], "agreement": {"margin": 0.05, "all methods": {"on_each_member's_sign": {"agree": 4, "disagree": 0, "too_close_to_tell": 1}, "on_each_pair's_order": {"agree": 9, "disagree": 0, "too_close_to_tell": 1}}, "PBEsol against r²SCAN": {"on_each_member's_sign": {"agree": 4, "disagree": 0, "too_close_to_tell": 1}, "on_each_pair's_order": {"agree": 9, "disagree": 0, "too_close_to_tell": 1}, "mean_difference": 0.104, "mean_absolute_difference_as_percent_of_the_mean_size": 24.4, "mean_absolute_difference_in_changes_between_members_as_percent_of_their_mean_size": 11.8}, "RPBE against r²SCAN": {"on_each_member's_sign": {"agree": 5, "disagree": 0}, "on_each_pair's_order": {"agree": 9, "disagree": 0, "too_close_to_tell": 1}, "mean_difference": -0.02, "mean_absolute_difference_as_percent_of_the_mean_size": 7.5, "mean_absolute_difference_in_changes_between_members_as_percent_of_their_mean_size": 11.8}}}]}